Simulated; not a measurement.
{"formula": "FrGdTe4", "space_group": "P4/nbm", "property": "effective masses", "method": {"name": "r²SCAN+rVV10 without spin–orbit coupling or phonons, as the bare bands' conductivity masses, averaged over each edge's carriers at 300 K", "program": "The DFT code and BoltzTraP2 26.3.1", "known_error": "We have no test on magnets, whose masses depend strongly on the functional."}, "notes": ["A carrier's mass is the harmonic mean over directions.", "The distance to the next band is the least at one k-point, among the states within 0.1 eV of the edge.", "Spin–orbit coupling on its heavy atoms can change the masses markedly.", "The moments are held in their order, which a real crystal may have lost at 300 K. Another order, even of nearly the same energy, can halve or double a heavy mass.", "Values are capped at 50 mₑ. A heavier mass is only rough, and the interpolation's noise can make it far too light.", "The remaining notes are on the crystal's structure and ground state.", "Nearly all the compounds of Fr from which the hull is built are copies of like elements' compounds, so a missing competing phase is likelier than usual.", "r²SCAN+rVV10 can choose the wrong magnetic order, or give one to a crystal that really has none."], "caution": "The crystal's structure or ground state is in some doubt; see the notes after the results.", "values": {"electron_mass_mₑ": 0.75, "electron_masses_by_direction_mₑ": {"in the ab plane": 0.53, "along c": 4.0}, "electron_density_of_states_mass_mₑ": 2.0, "effective_density_of_conduction_states_at_300_K_per_cm3": 7e+19, "distance_to_the_next_conduction_band_of_its_spin_eV": 0.0, "hole_mass_mₑ": 0.47, "hole_masses_by_direction_mₑ": {"in the ab plane": 0.32, "along c": "over 50"}, "hole_density_of_states_mass_mₑ": 1.2, "effective_density_of_valence_states_at_300_K_per_cm3": 3.1e+19, "distance_to_the_next_valence_band_of_its_spin_eV": 0.64}, "structure": {"origin_choice": 2, "cell": {"a": 6.884, "c": 9.603}, "sites": [["Fr", "2a", 0.25, 0.25, 0], ["Gd", "2b", 0.25, 0.25, 0.5], ["Te", "8m", 0.1062, 0.8938, 0.3087]], "relaxed_in": "r²SCAN+rVV10", "starting_structure": "a guess, made by putting other elements into another crystal's structure, with its cell estimated from like compounds, by learned potentials and a fit to DFT's volumes"}, "ground_state": {"method": "r²SCAN+rVV10", "program": "dft", "energy_above_hull_meV_per_atom": 0, "magnetic_order": "antiferromagnetic"}, "notes_on_the_results": {"notes": ["Holes: 0.32 mₑ in the ab plane and 190 along c, with a harmonic mean of 0.47. Their density-of-states mass, with all bands and valleys, is 1.16 mₑ. At the edge's own wavevector, the next band of its spin lies 0.70 eV lower. Among the states within 0.1 eV of the edge, that vertical distance falls to about 0.64 eV.", "The magnetic cell is twice as large as the crystal's primitive cell. That folds the bands, so the next band can be the same one, brought from another wavevector.", "The remaining notes are on the crystal's structure and ground state.", "In r²SCAN+rVV10, a gap as narrow as this crystal's is often half the real one, or less."]}, "run_times": {"this_property": ["r²SCAN+rVV10 single point with band energies, 7 runs (24 atoms, 48 k-points, spin-polarised): from 4.9 min (bands at 2 k-points) to 26 min (bands at 320 k-points) on 16 vCPUs (Intel Xeon), summing to 1.8 h.", "BoltzTraP2, band interpolation and Boltzmann transport (24 atoms, 18 bands, 577 irreducible k-points): 7 s on 4 vCPUs (Intel Xeon).", "Together these used 29 vCPU-hours."]}}